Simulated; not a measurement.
{"property": "nucleation of a metal on a surface: a small cluster, flat against heaped", "metal": "Sb", "atoms": 6, "substrate": "monolayer h-BN", "series": ["Sb clusters on monolayer h-BN, by the number of atoms", "Clusters of 6 atoms on monolayer h-BN, by the metal", "Clusters of 6 Sb atoms, by the substrate"], "slab": "It's one free-standing layer. Its cell has 50 atoms.", "method": "Plane-wave PAW DFT, with a dipole correction, a 2×2 k-mesh and 0.03 eV of Gaussian smearing, from which the energies are extrapolated to none. r²SCAN+rVV10 (cutoff 510 eV) chose the structures. PBEsol (510 eV) and rev-vdW-DF2 (510 eV) relaxed those again wherever they give a value, with no wider search. Each of these has its own lattice constant. HSE06+D3(BJ) (510 eV) gives single points on r²SCAN+rVV10's structures. In the DFT code each final energy had a search for lower electronic states with collinear spins, which doesn't try every magnetic order. There is no spin–orbit, zero-point or thermal term, and no vibrations were calculated. The free atom is in each method's lowest state, which needn't be the real atom's.", "search": "The learned potentials PET-MAD-S v1.6.0 and PET-OMat-S v1.0.0 (with D3) and a third one relaxed 490 random, grown and altered starts, and any that split or came within 4.3 Å of its periodic image was dropped. r²SCAN+rVV10 at 450 eV on a 1×1 k-mesh shifted off Γ began to relax 21 of their low structures, and went on with 8, of which 4 had the full settings. A potential also chose some of the relaxations' steps, but every structure here ends on DFT's own forces (at most 0.06 eV/Å, or 0.08 in the other relaxed methods).", "definitions": "A cluster is heaped if an atom sits on top of others, or stands over 1.2 Å above one and clearly further from the slab, so an upright one counts. Any other is called flat, and can be tilted, puckered or even three-dimensional. Either may be a saddle. One under which a bond of the slab has parted counts apart, as reacted. Reactions, alloying and defects weren't searched for. But for their difference, the energies are of the lower of flat and heaped, and a positive binding is a gain.", "known_errors": "This method missed our own marks against measurements. In r²SCAN+rVV10, dimers' binding on metals had a median error of 47% (0.09 eV; always guessing the measured median gives 34%), too strong in 6 of 14, with the right sign in 10 of 11 changes over 0.1 eV. Lone atoms' binding, nearly all on metals, had a median error of 26% (0.53 eV; always guessing the measured median gives 15%), too strong in 21 of 26, with the right sign in 48 of 62 changes over 0.1 eV. Whether the flat cluster of six is the lower gave the observed wetting in 50 of 59 pairs, and wrongly said 'wets' in 9 and 'does not wet' in 0, while guessing that metals alone are wetted gets 50. No nitride, silica or passivated face was among these. A search of twice the effort from another seed, on 25 random pairs of this sort, ended over 0.1 eV lower for 8 of 129 structures and as much higher for 1 (by at most 1.2 eV, or 11% of that one's binding against free atoms). It found 6 forms that the first hadn't, and missed 3. With a denser mesh (and a metal one layer thicker) or a wider sheet, the binding per atom of 12 clusters of four against free atoms moved by at most 0.09 eV (2%). Heaped less flat moved by at most 0.11 eV (10% of its mean size), but for one case whose new search missed the lowest heap, by 2.0 eV.", "energies_eV": {"heaped less flat, for the whole cluster (positive if flat is lower)": {"r²SCAN+rVV10": -1.91, "PBEsol": -2.32, "rev-vdW-DF2": -1.94, "HSE06+D3(BJ)": -2.02}, "binding per atom, against lone adatoms": {"r²SCAN+rVV10": 2.16, "PBEsol": 2.56, "rev-vdW-DF2": 2.31, "HSE06+D3(BJ)": 2.19}, "binding of the last atom, against a lone adatom": {"r²SCAN+rVV10": 2.65, "PBEsol": 3.16, "rev-vdW-DF2": 2.83}, "binding per atom, against free atoms": {"r²SCAN+rVV10": 2.33, "PBEsol": 2.61, "rev-vdW-DF2": 2.48, "HSE06+D3(BJ)": 2.43}, "binding against two clusters, of 4 and 2 atoms": {"r²SCAN+rVV10": 1.28, "PBEsol": 1.42, "rev-vdW-DF2": 1.13, "HSE06+D3(BJ)": 1.51}, "binding against two clusters, of 3 and 3 atoms": {"r²SCAN+rVV10": 2.63, "PBEsol": 3.1, "rev-vdW-DF2": 2.63}}, "agreement_on_the_sign": {"heaped less flat, for the whole cluster (positive if flat is lower)": "all 4 methods agree", "binding per atom, against lone adatoms": "all 4 methods agree"}, "structures_in_r²SCAN+rVV10": {"surface_cell_ang": [[12.5, 0.0], [6.25, 10.82]], "flat": {"shape": "planar", "raised_atoms": 0, "distances_between_neighbours_ang": [2.68, 2.68, 2.71, 2.72, 2.73, 2.74], "each_atom's_nearest_in_the_slab_ang": ["B 3.62", "B 4.03", "B 3.85", "B 3.73", "N 3.71", "B 3.76"], "heights_over_the_clean_slab's_highest_atom_but_H_ang": [3.56, 3.98, 3.76, 3.67, 3.64, 3.72], "largest_move_of_a_slab_atom_but_H_ang": 0.08, "bader_charge_e": 0.08, "atoms'_Hirshfeld_moments_muB": [1.6, 0.0, 0.1, 0.0, 0.0, 0.1], "moment_of_the_cell_muB": 2.0, "highest_filled_and_lowest_empty_level_on_the_mesh_from_the_vacuum_eV": [-5.21, -4.19], "binding_within_the_cluster_lifted_off_and_frozen_eV": 11.19, "binding_of_that_frozen_cluster_to_the_slab_eV": 0.88, "distance_to_its_periodic_image_ang": 5.8, "atoms_from_its_middle_ang": ["Sb -2.54 3.07 -0.16", "Sb -0.82 0.98 0.26", "Sb 1.84 1.44 0.03", "Sb 2.69 -1.10 -0.05", "Sb 0.59 -2.84 -0.08", "Sb -1.76 -1.56 0.00"], "nearest_slab_atoms_ang": ["B -1.98 3.04 -3.74", "N -3.23 3.76 -3.73", "N 0.52 -2.73 -3.79", "B 3.01 -1.29 -3.76", "B -1.98 -1.29 -3.75", "B 1.77 0.87 -3.77", "N 1.77 -0.57 -3.80", "B 1.77 -3.45 -3.76", "N -1.98 -2.73 -3.74", "N -1.98 1.60 -3.76", "N 3.02 1.60 -3.73", "B -0.73 -3.45 -3.75", "B 0.52 -1.29 -3.79", "B -0.73 0.88 -3.77", "N 0.52 1.60 -3.77", "N 4.26 -0.57 -3.73", "B -4.48 3.04 -3.71", "N -0.73 -0.57 -3.79", "N -0.73 3.76 -3.72", "N 3.02 -2.73 -3.75"]}, "heaped": {"shape": "three-dimensional", "raised_atoms": 2, "distances_between_neighbours_ang": [2.85, 2.86, 2.86, 2.86, 2.86, 2.86, 2.89, 2.9, 2.9], "each_atom's_nearest_in_the_slab_ang": ["B 6.14", "N 3.79", "B 6.12", "N 3.64", "N 3.78", "N 3.64"], "heights_over_the_clean_slab's_highest_atom_but_H_ang": [6.03, 3.55, 6.05, 3.57, 3.55, 3.57], "largest_move_of_a_slab_atom_but_H_ang": 0.08, "bader_charge_e": 0.05, "atoms'_Hirshfeld_moments_muB": [0.0, 0.0, 0.0, 0.0, 0.0, 0.0], "moment_of_the_cell_muB": 0.0, "highest_filled_and_lowest_empty_level_on_the_mesh_from_the_vacuum_eV": [-5.32, -3.47], "binding_within_the_cluster_lifted_off_and_frozen_eV": 13.29, "binding_of_that_frozen_cluster_to_the_slab_eV": 0.68, "distance_to_its_periodic_image_ang": 8.6, "atoms_from_its_middle_ang": ["Sb -0.01 1.46 1.64", "Sb -1.43 1.44 -0.84", "Sb 0.00 -1.43 1.66", "Sb 1.43 -1.45 -0.82", "Sb 1.42 1.45 -0.83", "Sb -1.42 -1.46 -0.82"], "nearest_slab_atoms_ang": ["N -1.29 -1.31 -4.45", "N 1.21 -1.31 -4.45", "B 2.46 -2.03 -4.40", "N 2.46 0.86 -4.42", "N -2.54 0.86 -4.42", "B -2.54 -2.03 -4.40", "B 2.46 2.30 -4.41", "B -2.54 2.30 -4.40", "B -1.29 0.13 -4.45", "B 1.21 0.13 -4.45", "B -0.04 -2.03 -4.43", "N -1.29 3.02 -4.43", "N 1.21 3.02 -4.43", "N -0.04 0.86 -4.47", "B -0.04 2.30 -4.44"]}}, "states_in_HSE06+D3(BJ)": {"flat": {"moment_of_the_cell_muB": 2.0, "highest_filled_and_lowest_empty_level_on_the_mesh_from_the_vacuum_eV": [-5.34, -4.04]}, "heaped": {"moment_of_the_cell_muB": 0.0, "highest_filled_and_lowest_empty_level_on_the_mesh_from_the_vacuum_eV": [-5.53, -3.26]}, "clean slab": {"band_edges_from_the_vacuum_on_a_3x3_mesh_through_Gamma_eV": [-6.57, -0.9]}, "D3's_part_of_heaped_less_flat_which_can_jump_with_coordination_eV": 0.25}, "lone_adatom": {"binding_against_the_free_atom_eV": {"r²SCAN+rVV10": 0.17, "PBEsol": 0.05, "rev-vdW-DF2": 0.18, "HSE06+D3(BJ)": 0.24}, "in_r²SCAN+rVV10": {"each_atom's_nearest_in_the_slab_ang": ["N 3.77"], "heights_over_the_clean_slab's_highest_atom_but_H_ang": [3.5], "largest_move_of_a_slab_atom_but_H_ang": 0.02, "bader_charge_e": 0.02, "atoms'_Hirshfeld_moments_muB": [2.8], "moment_of_the_cell_muB": 3.0, "highest_filled_and_lowest_empty_level_on_the_mesh_from_the_vacuum_eV": [-5.67, -3.01]}}, "free_atom's_unpaired_electrons": {"r²SCAN+rVV10": 3.0, "PBEsol": 3.0, "rev-vdW-DF2": 3.0, "HSE06+D3(BJ)": 3.0}, "clean_slab_in_r²SCAN+rVV10": {"band_edges_from_the_vacuum_on_a_3x3_mesh_through_Gamma_eV": [-6.04, -0.84]}, "other_runs": "Those of the lone adatom, the clean slab and the other references are in this pair's record of two atoms, and each smaller cluster's in its own.", "run_times": ["relaxations with a learned potential, and not DFT, 5 runs (56 atoms): 1 to 26 s each on one shared H100.", "search for a cluster's structures on the learned potential PET-MAD-S v1.6.0 (56 atoms): 257 s on 8 vCPUs (Intel Xeon).", "search for a cluster's structures on the learned potential PET-OMat-S v1.0.0 (56 atoms): 330 s on 8 vCPUs (Intel Xeon).", "r²SCAN+rVV10 points of a first look at a cluster, in the DFT code, 8 runs (56 atoms): 57 to 225 s each on 8 vCPUs (AMD EPYC, Intel Xeon).", "r²SCAN+rVV10 points of a first look at a cluster (first steps chosen on PET-OMat-S v1.0.0, corrected to them), in the DFT code, 6 runs (56 atoms): 44 to 126 s each on 8 vCPUs (AMD EPYC, AMD EPYC 9755).", "r²SCAN+rVV10 points of a first look at a cluster (first steps chosen on PET-MAD-S v1.6.0, corrected to them), in the DFT code, 7 runs (56 atoms): 64 to 103 s each on 8 vCPUs (AMD EPYC, AMD EPYC 9755).", "r²SCAN+rVV10 points that relax a cluster, in the DFT code (56 atoms): 68 s on 8 vCPUs (AMD EPYC).", "r²SCAN+rVV10 points that relax a cluster (first steps chosen on PET-OMat-S v1.0.0, corrected to them), in the DFT code, 3 runs (56 atoms): 53 to 170 s each on 8 vCPUs (AMD EPYC 9755, Intel Xeon).", "r²SCAN+rVV10 points that relax a cluster (first steps chosen on PET-MAD-S v1.6.0, corrected to them), in the DFT code (56 atoms): 56 s on 8 vCPUs (Intel Xeon).", "r²SCAN+rVV10 points that relax a cluster, with the search for lower states, in the DFT code, 2 runs (56 atoms): 245 to 486 s each on 16 vCPUs (AMD EPYC 9755, Intel Xeon).", "r²SCAN+rVV10 points that relax a cluster, with the search for lower states (first steps chosen on PET-OMat-S v1.0.0, corrected to them), in the DFT code (56 atoms): 496 s on 16 vCPUs (AMD EPYC 9755).", "r²SCAN+rVV10 points that relax a cluster, with the search for lower states (first steps chosen on PET-MAD-S v1.6.0, corrected to them), in the DFT code (56 atoms): 131 s on 16 vCPUs (Intel Xeon 6975P-C).", "PBEsol points that relax a cluster, with the search for lower states, in the DFT code (56 atoms): 117 s on 16 vCPUs (AMD EPYC 9755).", "rev-vdW-DF2 points that relax a cluster, with the search for lower states, in the DFT code (56 atoms): 169 s on 16 vCPUs (Intel Xeon 6975P-C).", "HSE06+D3(BJ) single point of a cluster on its slab, with the search for lower states, in the DFT code, 2 runs (56 atoms): 449 to 651 s each on 32 vCPUs (Intel Xeon).", "r²SCAN+rVV10 single points of a cluster lifted off its slab, with the search for lower states, in the DFT code, 2 runs (6 atoms): 60 to 196 s each on 8 vCPUs (AMD EPYC, Intel Xeon).", "PBEsol points that relax a cluster, with the search for lower states (first steps chosen on PET-MAD-S v1.6.0, corrected to them), in the DFT code (56 atoms): 68 s on 16 vCPUs (Intel Xeon).", "rev-vdW-DF2 points that relax a cluster, with the search for lower states (first steps chosen on PET-MAD-S v1.6.0, corrected to them), in the DFT code (56 atoms): 105 s on 16 vCPUs (AMD EPYC 9755)."]}